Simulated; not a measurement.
{"film": "amorphous Ga₂O₃", "defect": "an oxygen vacancy", "series": "Oxygen vacancies in amorphous Ga₂O₃, from site to site", "method": "Plane-wave PAW DFT in our DFT code, at the one k-point (¼, ¼, ¼) and at the film's own fixed lattice. r²SCAN found the structures, with the middle of a smooth cutoff at 330 eV in the searches and then at 540 eV. HSE06, DD-PBE0 and HISS are single points at those structures, at 510 eV. DD-PBE0 has 1/ε∞ = 0.307 of exact exchange, by the film's calculated ε∞, and HISS is a double range-separated hybrid. An even number of electrons was relaxed without spin, and then tested for a lower magnetic state in r²SCAN, but in the hybrids only at saddles with a narrow gap. \"HSE06, relaxed\" is no single point, but has each structure converged again in HSE06. At each charge DFT relaxed starting structures about the site, and for a full shell that stayed there a learned potential proposed more. The lowest form at the site was taken, which needn't be the lowest in the cell. Where hops were searched, it then settled, step by step, into any lower minimum that it reaches with its electrons kept, either over less than 0.2 eV or, if that minimum is no hop away, by a way no higher than its lowest hop. Values are for the settled form unless they say otherwise. A vacancy lies at that O site of the perfect film which is left over when all O are matched to those by the least movement, so it can move while trapped electrons stay on some of the same metals. An ionised one often settles at another site, and its main level then includes that move. Annealing, which wasn't done, would let an ionised one find lower sites and the glass close up further about it, and so raise its levels. A hop moves an O or H by over 1.5 Å to another site, or changes what an H is bonded to. It keeps any trapped electrons at every minimum and saddle on its way, and in r²SCAN has a barrier back of at least 0.15 eV. Its barrier is r²SCAN's highest saddle over the start, with no zero-point energy or correction for images. Where it has several, those within 0.1 eV of that one were tested too, and some lower ones, as where its prefactor is large. Its rate adds the waiting time over any of them that lengthens the wait by a quarter or more in some method. An untested one may still be the slowest. A rate is along that one way, and counts no time in any minimum but the start. A hop's end may fall further. A single hop may be undone, so these aren't the activation energies of diffusion. Climbing-image nudged elastic bands (NEBs) ran towards the likeliest neighbouring minima. A saddle was sought at each hump, and any that converged was relaxed down both sides, until saddles, or NEBs with no hump, joined the two ends, or a few rounds had run. The lowest hops found are given, with each sort of end in turn. Rates are from harmonic transition-state theory with quantum modes and no thermal expansion, times Skodje and Truhlar's tunnelling factor for a parabolic barrier. A prefactor is one saddle's rate divided by exp(−barrier/kT), so it includes the zero-point energy, which the barrier leaves out. Every method's rate has r²SCAN's prefactor, in which any other mode within 15 cm⁻¹ of zero counts as 15. The modes are the whole cell's, at the lower cutoff. Structures and charges are r²SCAN's. In, Ga and Zn count as bonded to O within 2.65, 2.35 and 2.5 Å, and to H within 2.45, 2.2 and 2.25. A bond to O is broken or made if it passes that by 0.15 Å on both sides. Coordinates are in Å from the O, the vacant site, the H or the middle of two H.", "film's_making": "The film is modelled by 8 cubic, periodic and stoichiometric cells of 180 atoms, with no surface and no hydrogen of their own. A learned potential cooled each from a melt, at 10 K/ps from 1,900 to 700 K, at no pressure. r²SCAN relaxed the cells to zero pressure, though a cube keeps a shear stress of about 1 GPa, and aged them: it put a vacancy (neutral, and +2) or a proton at each O, or a hydride beside each metal atom, relaxed, undid that and relaxed again, and kept any form that was over 0.04 eV lower with no O–O or metal–metal bond. A wider search can still find lower ones. A sputtered or ALD film isn't made so, and its structure may differ.", "known_errors": "At 34 sites r²SCAN's search was repeated with twice the effort and another seed. Of their 50 lowest barriers, 37 stayed within 0.05 eV. The rest moved by a median of 24%, and three several-fold, mostly as the defect began in another form. At the full cutoff and with opposite finite differences, 12 hops' r²SCAN prefactors moved by 0.08 of a decade (root mean square; 20%), but the harmonic approximation itself wasn't tested. Converged again in cells eight times as large, in r²SCAN at the lower cutoff, 61 barriers moved by 0.10 eV (root mean square; 12% of their mean), and most where the defect rearranges the film widely. Nine more had saddles whose filled level lay over r²SCAN's conduction edge or within 0.3 eV of it, and at least four of those ionised. Even with their electrons kept at the defect, the nine fell by 25% on average (17% in HSE06 at those structures), and two by over 75%. At the same structures, 31 r²SCAN barriers differed in VASP by 0.05 eV (root mean square; 6%). Against the RPA at the same structures, 36 barriers of defects with H were on average 12% lower in r²SCAN, and 7 to 8% in HSE06 and DD-PBE0, while HISS's scattered by 12%. For 24 of bare vacancies, the root mean square difference was 5% in HSE06 and DD-PBE0, 10% in r²SCAN and 14% in HISS. ", "lab_check": "We found no measured barrier or rate that is known to be this defect's, so these values are unchecked. Models of films' anneals and transistors' drift that were built on like calculations have missed their tests against measurements.", "cell": {"atoms": "Ga72 O108", "side_Å": 12.91, "film's_density_g/cm³": 5.26}, "site": "cell 6, site 144 (Ga3), an O that was chosen at random, apart from its cell's others, but its defect then led to a lower form of the cell, in which it needn't be a typical one", "charges": [{"charge": "+2", "start": {"vacant_O_site_in_the_perfect_film,_which_isn't_the_chosen_one": {"its_metals_(and_how_many_O_each_has)": "Ga at 1.82 Å (4 O), Ga at 1.86 Å (5 O), Ga at 2.16 Å (5 O)", "Bader_charge_e": -1.32, "electron's_potential_energy_over_the_mean_at_O_eV": 0.6}}, "search": "34 relaxations at neighbouring places, 76 NEBs and 77 saddles", "hops": [{"hop": "the vacancy moves", "saddles_on_the_way": 4, "at_the_highest": "a rearrangement on the way", "film's_change": {"furthest_move": "O by 1.59 Å", "move_over_0.5_Å": "8 O and 4 Ga", "bonds_broken": "5 Ga–O", "bonds_made": "7 Ga–O"}, "saddle": {"its_unstable_mode_moves_most": "Ga", "moving_O's_metals": "Ga at 1.84 Å (4 O), Ga at 1.86 Å (5 O)", "atoms_within_3.5_Å_of_the_moving_O_xyz": "O 0.00 0.00 0.00; Ga 1.62 -0.67 0.53; Ga -1.78 -0.40 0.33; Ga -0.66 2.23 -0.43; O -2.02 1.19 -0.98; O -0.02 2.51 1.27; O 2.73 0.72 1.04; O -1.77 -1.63 1.83; O 2.50 -1.69 -0.77; O 1.67 -1.22 2.35; O -2.58 0.88 1.61; Ga 1.79 2.23 1.54; Ga -0.18 -1.23 3.00; O -2.91 -1.45 -0.78; O -0.14 0.59 3.29; Ga -1.28 1.87 2.60; O -0.24 -2.85 -1.97"}, "end": {"metals_about_the_emptied_site": "Ga3"}, "end_over_the_start_eV": {"r²SCAN": 0.0, "HSE06": -0.02, "DD-PBE0": -0.07, "HISS": -0.15, "HSE06, relaxed": -0.02}, "barrier_eV": {"r²SCAN": 0.53, "HSE06": 0.54, "DD-PBE0": 0.52, "HISS": 0.5, "HSE06, relaxed": 0.54}, "barrier's_range_across_methods": {"eV": 0.04, "percent_of_their_mean": 8}, "notes": ["It has no rates, as the start or the saddle has another imaginary mode, or the saddle none."]}, {"hop": "the vacancy moves", "saddles_on_the_way": 4, "film's_change": {"furthest_move": "O by 2.38 Å", "move_over_0.5_Å": "10 O and 8 Ga", "bonds_broken": "6 Ga–O", "bonds_made": "11 Ga–O"}, "saddle": {"its_unstable_mode_moves_most": "Ga", "moving_O's_metals": "Ga at 1.80 Å (4 O), Ga at 1.89 Å (4 O)", "atoms_within_3.5_Å_of_the_moving_O_xyz": "O 0.00 0.00 0.00; Ga -1.57 0.58 -0.67; Ga -0.22 -1.41 1.23; Ga 1.82 1.74 0.44; O -1.51 -0.52 2.27; O 1.48 -1.45 1.92; O -2.12 1.85 0.65; O 2.04 -1.84 -1.20; O -1.58 1.07 -2.44; O 3.00 0.47 0.85; Ga 2.91 -1.31 0.41; O 1.15 2.37 2.05; O -3.17 -0.33 -1.11; Ga -2.18 1.17 2.39; O -0.90 -3.08 1.34", "imaginary_wavenumber_cm⁻¹": 95}, "end": {"metals_about_the_emptied_site": "Ga2"}, "end_over_the_start_eV": {"r²SCAN": 0.11, "HSE06": 0.1, "DD-PBE0": 0.05, "HISS": 0.02, "HSE06, relaxed": 0.1}, "barrier_eV": {"r²SCAN": 0.81, "HSE06": 0.85, "DD-PBE0": 0.84, "HISS": 0.87, "HSE06, relaxed": 0.85}, "barrier's_range_across_methods": {"eV": 0.06, "percent_of_their_mean": 7}, "zero-point_change_eV": 0.02, "rates": {"100 °C": {"prefactor_THz": 0.12, "log10_of_the_rate_per_second": {"r²SCAN": 0.1, "HSE06": -0.4, "DD-PBE0": -0.3, "HISS": -0.7, "HSE06, relaxed": -0.4}, "range_in_decades": 0.8}, "250 °C": {"prefactor_THz": 0.12, "log10_of_the_rate_per_second": {"r²SCAN": 3.3, "HSE06": 2.9, "DD-PBE0": 2.9, "HISS": 2.7, "HSE06, relaxed": 2.9}, "range_in_decades": 0.6}, "400 °C": {"prefactor_THz": 0.12, "log10_of_the_rate_per_second": {"r²SCAN": 5.0, "HSE06": 4.7, "DD-PBE0": 4.8, "HISS": 4.6, "HSE06, relaxed": 4.7}, "range_in_decades": 0.4}}}, {"hop": "the vacancy moves", "saddles_on_the_way": 3, "at_the_highest": "a rearrangement on the way", "film's_change": {"furthest_move": "O by 1.53 Å", "move_over_0.5_Å": "7 O and 5 Ga", "bonds_broken": "5 Ga–O", "bonds_made": "7 Ga–O"}, "saddle": {"its_unstable_mode_moves_most": "Ga", "moving_O's_metals": "Ga at 1.84 Å (4 O), Ga at 1.86 Å (5 O)", "atoms_within_3.5_Å_of_the_moving_O_xyz": "O 0.00 0.00 0.00; Ga 1.14 -0.49 1.35; Ga 0.02 1.77 -0.56; Ga -2.36 -0.03 -0.05; O -1.86 1.40 -1.01; O 0.31 0.65 2.63; O 1.92 2.06 -0.50; O 0.84 -2.26 1.60; O 1.65 -2.44 -0.93; O -0.47 3.00 0.84; O -0.92 -1.91 -2.37; Ga 0.93 -1.81 -2.46; O -2.65 -1.88 0.17; O -0.01 2.20 -2.41; Ga 2.52 0.91 -1.88; O 1.51 -0.16 -3.02; O 2.96 0.01 1.83", "imaginary_wavenumber_cm⁻¹": 140}, "end": {"metals_about_the_emptied_site": "Ga3"}, "end_over_the_start_eV": {"r²SCAN": -0.05, "HSE06": -0.07, "DD-PBE0": -0.11, "HISS": -0.1, "HSE06, relaxed": -0.07}, "barrier_eV": {"r²SCAN": 0.99, "HSE06": 1.01, "DD-PBE0": 1.02, "HISS": 1.09, "HSE06, relaxed": 1.01}, "barrier's_range_across_methods": {"eV": 0.1, "percent_of_their_mean": 9}, "zero-point_change_eV": 0.02, "rates": {"100 °C": {"prefactor_THz": 0.074, "log10_of_the_rate_per_second": {"r²SCAN": -2.5, "HSE06": -2.8, "DD-PBE0": -2.9, "HISS": -3.8, "HSE06, relaxed": -2.8}, "range_in_decades": 1.3}, "250 °C": {"prefactor_THz": 0.074, "log10_of_the_rate_per_second": {"r²SCAN": 1.3, "HSE06": 1.1, "DD-PBE0": 1.0, "HISS": 0.4, "HSE06, relaxed": 1.1}, "range_in_decades": 0.9}, "400 °C": {"prefactor_THz": 0.073, "log10_of_the_rate_per_second": {"r²SCAN": 3.5, "HSE06": 3.3, "DD-PBE0": 3.2, "HISS": 2.7, "HSE06, relaxed": 3.3}, "range_in_decades": 0.7}}}]}, {"charge": "0", "start": {"vacant_O_site_in_the_perfect_film": {"its_metals_(and_how_many_O_each_has)": "Ga at 1.84 Å (4 O), Ga at 1.86 Å (5 O), Ga at 1.93 Å (4 O)", "Bader_charge_e": -1.32, "electron's_potential_energy_over_the_mean_at_O_eV": -0.05}, "trapped_electrons": {"of_the_highest_filled_level": "Ga with 3 O has 22% (and gains 0.59 e), Ga with 4 O has 20% (and gains 0.62 e)", "closest_of_those_metals": "Ga–Ga at 2.51 Å, against 3.14 in the perfect film"}}, "search": "13 relaxations at neighbouring places, 21 NEBs and 23 saddles", "ionising": "It can give electrons to the conduction band. In r²SCAN the lowest such way found has its top 1.68 eV over the start. That is only an upper bound, and has no rate, since the band lies well over its true edge at this k-point.", "hops": [{"hop": "the vacancy moves", "saddles_on_the_way": 3, "at_the_highest": "a rearrangement on the way", "film's_change": {"furthest_move": "O by 2.75 Å", "move_over_0.5_Å": "3 O and 2 Ga", "bonds_broken": "3 Ga–O", "bonds_made": "3 Ga–O"}, "saddle": {"its_unstable_mode_moves_most": "O", "moving_O's_metals": "Ga at 1.92 Å (4 O), Ga at 2.06 Å (4 O), Ga at 2.07 Å (4 O), Ga at 2.34 Å (4 O)", "atoms_within_3.5_Å_of_the_moving_O_xyz": "O 0.00 0.00 0.00; Ga 0.72 1.77 -0.15; Ga 0.98 -1.18 -1.37; Ga -2.06 -0.06 0.12; Ga 1.57 -0.52 1.66; O -0.63 -1.87 -1.99; O 0.12 2.17 -1.86; O 0.58 0.63 2.79; O 0.94 -2.19 1.91; O -2.40 -1.89 0.59; O -0.07 2.93 1.12; O 1.95 -0.09 -2.51; O -2.73 0.56 -1.53; O 1.99 -2.45 -0.51; O 2.57 1.94 -0.19; Ga -1.45 1.52 -2.59; Ga -1.64 -2.86 -0.81", "imaginary_wavenumber_cm⁻¹": 214}, "end": {"trapped_electrons": {"of_the_highest_filled_level": "Ga with 3 O has 34% (and gains 0.93 e), Ga with 4 O has 10% (and gains 0.24 e)", "closest_of_those_metals": "Ga–Ga at 2.80 Å, against 3.76 in the perfect film"}, "metals_about_the_emptied_site": "Ga3"}, "end_over_the_start_eV": {"r²SCAN": 0.31, "HSE06": 0.29, "DD-PBE0": 0.3, "HISS": 0.3, "HSE06, relaxed": 0.28}, "barrier_eV": {"r²SCAN": 1.62, "HSE06": 1.88, "DD-PBE0": 2.16, "HISS": 2.47, "HSE06, relaxed": 1.87}, "barrier's_range_across_methods": {"eV": 0.85, "percent_of_their_mean": 43}, "zero-point_change_eV": -0.11, "rates": {"100 °C": {"prefactor_THz": 11000.0, "log10_of_the_rate_per_second": {"DD-PBE0": -13.1}}, "250 °C": {"prefactor_THz": 7600.0, "log10_of_the_rate_per_second": {"DD-PBE0": -4.9}}, "400 °C": {"prefactor_THz": 6500.0, "log10_of_the_rate_per_second": {"DD-PBE0": -0.4}}}, "notes": ["At the saddle, in r²SCAN, HSE06, HISS and relaxed HSE06, the highest filled level lies over the conduction edge or within 0.3 eV of it, so in a larger cell the band may take its electrons.", "Its prefactor is unusually large, as the modes are much softer at the saddle. The harmonic rate may be too high, or another of its saddles may limit it."]}]}], "note_on_the_runs": "A run of rough relaxations has up to four, with the time of all and the steps of the longest.", "run_times": ["rough r²SCAN relaxations of a search, in our DFT code, 21 runs (179 atoms): 33 to 763 s each on 8 vCPUs (AMD EPYC, Intel Xeon).", "rough r²SCAN bands, with their saddles and descents, in our DFT code, 166 runs (179 atoms): 112 to 2,256 s each on 8 vCPUs (AMD EPYC, Intel Xeon).", "rough r²SCAN relaxations of a search, in our DFT code, 3 runs (179 atoms): 657 to 1,268 s each on 4 vCPUs (AMD EPYC).", "r²SCAN saddle search and single point, in our DFT code, 5 runs (179 atoms): 571 to 1,201 s each on 8 vCPUs (Intel Xeon).", "single points in HSE06, DD-PBE0, HISS, with the search for lower states, in our DFT code, 6 runs (179 atoms): 40 to 121 s each on one H100.", "HSE06 saddle search and single point, in our DFT code, 4 runs (179 atoms): 26 to 43 s each on one H100.", "r²SCAN relaxation and single point, in our DFT code, 4 runs (179 atoms): 156 to 993 s each on 8 vCPUs (AMD EPYC, Intel Xeon).", "HSE06 relaxation and single point, in our DFT code, 2 runs (179 atoms): 22 to 23 s each on one H100.", "the whole cell's rough r²SCAN force constants, by finite differences, in our DFT code, 5 runs (179 atoms): 172 to 266 s each on one H100.", "single points in HSE06, DD-PBE0, HISS, with the search for lower states, in our DFT code, 2 runs (179 atoms): 853 to 1,319 s each on 16 vCPUs (AMD EPYC, Intel Xeon).", "HSE06 relaxation and single point, in our DFT code, 2 runs (179 atoms): 640 to 961 s each on 16 vCPUs (AMD EPYC, Intel Xeon).", "the whole cell's rough r²SCAN force constants, by finite differences, in our DFT code, 3 runs (179 atoms): 11,390 to 18,985 s each on 4 vCPUs (AMD EPYC, Intel Xeon).", "single points in r²SCAN, HSE06, DD-PBE0, HISS, with the search for lower states, in our DFT code, 4 runs (179 atoms): 40 to 131 s each on one H100."]}